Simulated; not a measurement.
{"formula": "FrRbTe2", "space_group": "Pnma", "property": "Bader charges", "method": {"name": "r²SCAN+rVV10, with Bader's analysis of the density", "program": "our DFT code", "known_error": "In our tests on over 100 crystals, our DFT code's and VASP's mean charges of an element differed by 0.01 e in the median, and by about 0.3 e at most, in perchlorates, where our DFT code's match a calculation with all the electrons."}, "notes": ["A Bader charge is not an oxidation state: in a salt it's usually smaller, and in an alloy it also counts how the atoms share the space.", "Our own script averages the atoms' charges, and gives any maximum of the density on a bond between two like atoms of a non-metal or metalloid to those atoms.", "The values leave out spin–orbit coupling.", "The remaining notes are on the crystal's structure and ground state.", "Nearly all the compounds of Fr from which the hull is built are copies of like elements' compounds, so a missing competing phase is likelier than usual.", "Without spin–orbit coupling, a narrow gap in r²SCAN+rVV10 of a compound of Sb, Te, Hg or Tl can be too wide as well as too narrow.", "With spin–orbit coupling a gap in r²SCAN+rVV10 is usually too narrow, so it needn't be nearer the real one than the gap without."], "values": {"mean_charges_e": {"Fr": 0.76, "Rb": 0.79, "Te": -0.77}, "mean_basin_volumes_Å3": {"Fr": 47.4, "Rb": 32.0, "Te": 55.3}}, "structure": {"cell": {"a": 10.369, "b": 6.726, "c": 11.673}, "sites": [["Fr", "4c", 0.0619, 0.25, 0.1263], ["Rb", "4c", 0.0991, 0.25, 0.6183], ["Te", "8d", 0.231, 0.5422, 0.3727]], "relaxed_in": "r²SCAN+rVV10", "starting_structure": "a guess, made by putting other elements into another crystal's structure, with its cell estimated from like compounds, by learned potentials and a fit to DFT's volumes"}, "ground_state": {"method": "r²SCAN+rVV10", "program": "our DFT code", "energy_above_hull_meV_per_atom": 42, "magnetic_order": "none"}, "notes_on_the_results": {"notes": ["The basins leave out 7% of the cell, where the density is under 0.001 electrons per bohr³."]}, "run_times": {"this_property": ["Our DFT code, r²SCAN+rVV10 single point with Bader charges (16 atoms, 54 k-points): 28 s on 16 vCPUs (Intel Xeon)."]}}